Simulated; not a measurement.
{"material": "R-3m KPrS₂(10-14) on R3m InGaZnO₄(11-20)", "family": "junctions of semiconductors and insulators", "design": {"substrate": "InGaZnO4", "film": "KPrS2", "fit": 1}, "method": "One abrupt interface between two stoichiometric slabs in vacuum, at 0 K, with the film strained to the substrate. Indices are on the axes of each space group's standard setting. Each crystal was relaxed beforehand in r²SCAN+rVV10 in VASP. The learned potential PET-MAD ranked its faces and endings, and with D3 chose the arrangement, and but for magnetic metals and some other magnets set the film's thinning and inner displacements and each slab's far face, which DFT holds as they are. r²SCAN+rVV10 in our DFT code (PAW, 480 eV, dipole correction) relaxed up to 6 Å on each side of the interface, and the same atoms of each slab alone, for up to three pairs of endings. The values are those of the pair with the highest work of separation less the cost of its two cuts, which is the potential's less what the bare slabs gain in DFT. Band edges are those of the unstrained bulk crystals in HSE06, plus any spin–orbit shift from r²SCAN in VASP, lined up by the atoms' potentials in each slab's middle, and followed to the interface along any field there.", "check_against_measurements": {"summary": "The valence offsets were compared with published measurements on 103 pairs, whatever face was measured, and the conduction offsets on 40, many of them derived from measured gaps. They were 0.91 and 0.93 eV off (root mean square). Half of the valence offsets were within 0.38 eV, but 19 missed by over 1 eV, and the worst by 3.9 eV. Sorted afterwards, those with a face that is said to be made neutral by a partly filled plane, or with a warning of a field, did no better than predicting no change, and those with a gap of over 6 eV were about 1.2 eV off. The work and the dipole are unchecked. About a fifth of the library was added after this comparison: most of its magnets, ordered alloys and semimetals, every crystal of over 24 atoms, and those with Pr, Nd or a noble gas.", "properties": {"valence offset": {"bar": "missed, with a mean error in a change of 0.92 eV, against a bar of 0.35 and 1.76 for predicting no change", "least_change_taken_as_resolved": "0.95 eV"}, "conduction offset": {"bar": "missed, with a mean error in a change of 0.70 eV, against a bar of 0.35 and 1.42 for predicting no change", "least_change_taken_as_resolved": "0.95 eV"}}}, "known_limit": "Our DFT code often warns that a k-mesh, which is shifted off Γ, lacks the crystal's symmetry. For 107 bulk crystals with that warning, the HSE06 gaps were within 0.1 eV of VASP's. Its effect on the slabs is untested.", "warnings": ["The 4f electrons of Pr are held in the core, as for a trivalent atom, by pslibrary's PAW files with an added f projector that was set by agreement with VASP.", "InGaZnO₄ is a small ordered cell, which stands for a crystal whose mixed atoms are usually disordered. Its gap and band edges may differ from a random one's by a few tenths of an eV.", "In real KPrS₂, 4f levels can lie inside this gap, which may then be narrower, and neither code has them.", "Nothing tests how far the two crystals would react in time, or whether this interface could be grown. Other faces, endings or oxygen contents can give very different values."], "caution": "Some of these results are doubtful; see the notes after them.", "substrate": {"formula": "InGaZnO4", "space_group": "R3m", "lattice_lengths_A": [3.31, 3.31, 25.721], "face": "(11-20)", "cells_in_the_ending": 1, "outer_planes_before_relaxing": "InGaZnO₄, InGaZnO₄ at 1.7 Å", "on_the_relaxed_bare_face": "each element's outermost atom lies at a depth of 0.0 Å for O, 0.3 Å for In, 0.3 Å for Ga and 0.4 Å for Zn", "hse06_gap_eV": 2.99, "r2scan_rvv10_gap_without_spin_orbit_coupling_eV": 1.71, "spin_orbit_coupling_included": true, "bare_ionisation_energy_eV": 7.15, "bare_electron_affinity_eV": 4.16}, "film": {"formula": "KPrS2", "space_group": "R-3m", "lattice_lengths_A": [4.207, 4.207, 21.896], "face": "(10-14)", "cells_in_the_ending": 1, "outer_planes_before_relaxing": "KPrS, S at 0.3 Å", "on_the_relaxed_bare_face": "each element's outermost atom lies at a depth of 0.0 Å for S, 0.0 Å for K and 0.3 Å for Pr", "note": "The lattice lengths are the unstrained crystal's, and the bare levels the strained film's.", "hse06_gap_eV": 3.08, "r2scan_rvv10_gap_without_spin_orbit_coupling_eV": 2.54, "spin_orbit_coupling_included": true, "bare_ionisation_energy_eV": 5.38, "bare_electron_affinity_eV": 2.31}, "fit": "4 cells of KPrS₂(10-14) on 3 of InGaZnO₄(11-20), with [3-2-1-1] along [2-201], in 147.5 Å² and 327 atoms; the film is strained by +3.5% and −3.5% in the plane and +0.3% along its normal", "values": {"valence_offset_eV": 1.32, "conduction_offset_eV": 1.41, "work_of_separation_J_per_m2": 0.8, "shortest_distance_across_A": 2.23, "interface_dipole_eV": -0.45, "alignment": "staggered (type II), with the lower conduction edge in InGaZnO₄ and the higher valence edge in KPrS₂"}, "standard_errors": {}, "definitions": {"valence_offset_eV": "The film's valence edge less the substrate's.", "conduction_offset_eV": "The film's conduction edge less the substrate's.", "work_of_separation_J_per_m2": "The energy to part the interface into two relaxed slabs, with the film still strained.", "shortest_distance_across_A": "The shortest distance between an atom of the substrate and one of the film.", "interface_dipole_eV": "How far joining raises the film's levels against the substrate's, from where a common vacuum level puts them."}, "search": ["the learned potential PET-MAD, with D3's dispersion, relaxed 32 placings, and has a work of separation of 0.83 J/m² for this one", "InGaZnO₄ ends, before relaxing and in one cell of its face, in InGaZnO₄, InGaZnO₄ at 1.7 Å", "KPrS₂ ends, before relaxing and in one cell of its face, in KPrS, S at 0.3 Å", "the potential has no spin, and was given La in place of Pr"], "other_endings": [], "bonding": "shortest distance across 2.23 Å (Pr–O, the film's atom first); contacts within 1.17 times their covalent radii and 0.7 Å of both atoms' shortest: Pr–O 2.7 per nm² at 2.23–2.63 Å, S–In 2.0 per nm² at 2.43–2.50 Å, K–O 2.7 per nm² at 2.81–2.92 Å, K–Zn 2.0 per nm² at 3.15–3.38 Å", "structure": {"cell_A": [[-3.822, 8.574, 0.0], [-13.377, -8.574, 0.0], [0.0, 0.0, 48.0]], "symbols": "Zn In Ga O O O O Zn In Ga O O O O Zn In Ga O O O O Zn In Ga O O O O Zn In Ga O O O O Zn In Ga O O O O Zn In Ga O O O O Zn In Ga O O O O Zn In Ga O O O O Zn In Ga O O O O Zn In Ga O O O O Zn In Ga O O O O Zn In Ga O O O O Zn In Ga O O O O Zn In Ga O O O O Zn In Ga O O O O Zn In Ga O O O O Zn In Ga O O O O Zn In Ga O O O O Zn In Ga O O O O Zn In Ga O O O O Zn In Ga O O O O Zn In Ga O O O O Zn In Ga O O O O Zn In Ga O O O O Zn In Ga O O O O Zn In Ga O O O O Zn In Ga O O O O Zn In Ga O O O O Zn In Ga O O O O Zn In Ga O O O O Zn In Ga O O O O Zn In Ga O O O O S K Pr S S K Pr S S K Pr S S K Pr S S K Pr S S K Pr S S K Pr S S K Pr S S K Pr S S K Pr S S K Pr S S K Pr S S K Pr S S K Pr S S K Pr S S K Pr S S K Pr S S K Pr S S K Pr S S K Pr S S K Pr S S K Pr S S K Pr S S K Pr S", "substrate_atoms": 231, "positions_from_the_learned_potential_A": [[-5.37, 0.28, 6.99], [-9.53, 3.44, 6.87], [-4.01, -2.56, 6.89], [-5.86, -2.84, 6.76], [-3.81, -0.74, 6.65], [-7.58, 4.18, 6.62], [-5.42, 2.14, 6.73], [-8.55, -0.01, 8.27], [-6.66, 3.05, 8.29], [-4.81, 6.09, 8.37], [-6.7, 6.1, 8.43], [-0.88, -0.51, 8.26], [-10.59, 4.14, 8.6], [-8.55, 2.0, 8.29], [-5.71, -0.02, 10.04], [-9.55, 2.96, 10.04], [-7.65, 6.05, 10.05], [-5.73, -2.4, 10.03], [-3.78, -0.5, 9.98], [-7.68, 4.1, 10.01], [-5.75, 1.94, 10.02], [-8.6, 0.01, 11.67], [-6.69, 3.03, 11.67], [-4.78, 6.06, 11.67], [-6.69, 6.07, 11.67], [-0.96, -0.55, 11.67], [-10.51, 4.11, 11.67], [-8.6, 1.97, 11.67], [-5.73, 0.01, 13.33], [-9.55, 3.03, 13.33], [-7.64, 6.06, 13.33], [-5.73, -2.5, 13.33], [-3.82, -0.55, 13.33], [-7.64, 4.11, 13.33], [-5.73, 1.97, 13.33], [-8.6, 0.01, 14.98], [-6.69, 3.03, 14.98], [-4.78, 6.06, 14.98], [-6.69, 6.07, 14.98], [-0.96, -0.55, 14.98], [-10.51, 4.11, 14.98], [-8.6, 1.97, 14.98], [-5.73, 0.01, 16.64], [-9.55, 3.03, 16.64], [-7.64, 6.06, 16.64], [-5.73, -2.5, 16.64], [-3.82, -0.55, 16.64], [-7.64, 4.11, 16.64], [-5.73, 1.97, 16.64], [-8.6, 0.01, 18.29], [-6.69, 3.03, 18.29], [-4.78, 6.06, 18.29], [-6.69, 6.07, 18.29], [-0.96, -0.55, 18.29], [-10.51, 4.11, 18.29], [-8.6, 1.97, 18.29], [-5.64, 0.07, 19.82], [-9.54, 3.06, 19.95], [-7.59, 6.03, 19.93], [-5.66, -2.52, 19.88], [-3.76, -0.54, 20.0], [-7.62, 4.07, 20.02], [-5.72, 2.03, 19.98], [-8.54, 0.13, 21.49], [-6.7, 3.06, 21.75], [-4.62, 5.98, 21.75], [-6.55, 6.02, 21.54], [-4.66, 7.97, 21.66], [-10.46, 4.18, 21.57], [-8.63, 2.08, 21.79], [-5.57, -0.15, 22.88], [-9.69, 3.26, 23.32], [-3.92, -2.42, 22.98], [-5.77, -2.22, 23.05], [-3.68, -0.6, 23.28], [-7.73, 4.35, 23.49], [-5.73, 1.72, 23.15], [-13.01, -8.29, 6.99], [-3.8, 3.44, 6.87], [-15.48, -2.56, 6.89], [-3.95, 5.73, 6.76], [-15.27, -0.74, 6.65], [-15.22, -4.39, 6.62], [-13.06, -6.43, 6.73], [-2.82, -0.01, 8.27], [-14.31, -5.52, 8.29], [-12.45, -2.49, 8.37], [-14.34, -2.48, 8.43], [-12.35, -0.51, 8.26], [-4.85, 4.14, 8.6], [-2.82, 2.0, 8.29], [-17.18, -0.02, 10.04], [-3.82, 2.96, 10.04], [-15.29, -2.52, 10.05], [-3.82, 6.18, 10.03], [-15.24, -0.5, 9.98], [-1.95, 4.1, 10.01], [-13.4, -6.63, 10.02], [-2.87, 0.01, 11.67], [-14.33, -5.54, 11.67], [-12.42, -2.52, 11.67], [-14.33, -2.5, 11.67], [-12.42, -0.55, 11.67], [-4.78, 4.11, 11.67], [-2.87, 1.97, 11.67], [-13.38, -8.57, 13.33], [-3.82, 3.03, 13.33], [-15.29, -2.52, 13.33], [-3.82, 6.07, 13.33], [-15.29, -0.55, 13.33], [-1.91, 4.11, 13.33], [-13.38, -6.6, 13.33], [-2.87, 0.01, 14.98], [-14.33, -5.54, 14.98], [-12.42, -2.52, 14.98], [-14.33, -2.5, 14.98], [-12.42, -0.55, 14.98], [-4.78, 4.11, 14.98], [-2.87, 1.97, 14.98], [-13.38, -8.57, 16.64], [-3.82, 3.03, 16.64], [-15.29, -2.52, 16.64], [-3.82, 6.07, 16.64], [-15.29, -0.55, 16.64], [-1.91, 4.11, 16.64], [-13.38, -6.6, 16.64], [-2.87, 0.01, 18.29], [-14.33, -5.54, 18.29], [-12.42, -2.52, 18.29], [-14.33, -2.5, 18.29], [-12.42, -0.55, 18.29], [-4.78, 4.11, 18.29], [-2.87, 1.97, 18.29], [-17.17, -0.04, 19.89], [-3.83, 3.06, 19.97], [-15.28, -2.52, 19.93], [-3.8, 6.04, 19.99], [-15.24, -0.48, 19.99], [-1.92, 4.07, 19.99], [-13.36, -6.66, 19.92], [-2.74, -0.03, 21.64], [-14.31, -5.63, 21.57], [-12.44, -2.56, 21.61], [-14.33, -2.47, 21.51], [-12.36, -0.58, 21.65], [-4.74, 4.03, 21.78], [-2.81, 1.97, 21.67], [-16.79, 0.26, 22.77], [-3.94, 2.74, 23.35], [-15.12, -2.21, 23.24], [-3.54, 5.89, 23.33], [-15.08, -0.36, 23.24], [-13.89, -3.31, 23.96], [-13.29, -6.52, 23.18], [-11.1, 0.28, 6.99], [-11.44, -5.14, 6.87], [-9.75, -2.56, 6.89], [-11.59, -2.84, 6.76], [-9.54, -0.74, 6.65], [-9.49, -4.39, 6.62], [-11.15, 2.14, 6.73], [-14.28, -0.01, 8.27], [-12.4, 3.05, 8.29], [-6.72, -2.49, 8.37], [-8.61, -2.48, 8.43], [-6.62, -0.51, 8.26], [-12.5, -4.44, 8.6], [-10.46, -6.57, 8.29], [-11.45, -0.02, 10.04], [-11.46, -5.61, 10.04], [-9.56, -2.52, 10.05], [-11.46, -2.4, 10.03], [-9.51, -0.5, 9.98], [-9.59, -4.48, 10.01], [-11.49, 1.94, 10.02], [-14.33, 0.01, 11.67], [-12.42, 3.03, 11.67], [-6.69, -2.52, 11.67], [-8.6, -2.5, 11.67], [-6.69, -0.55, 11.67], [-12.42, -4.47, 11.67], [-10.51, -6.6, 11.67], [-11.47, 0.01, 13.33], [-11.47, -5.54, 13.33], [-9.55, -2.52, 13.33], [-11.47, -2.5, 13.33], [-9.55, -0.55, 13.33], [-9.55, -4.47, 13.33], [-11.47, 1.97, 13.33], [-14.33, 0.01, 14.98], [-12.42, 3.03, 14.98], [-6.69, -2.52, 14.98], [-8.6, -2.5, 14.98], [-6.69, -0.55, 14.98], [-12.42, -4.47, 14.98], [-10.51, -6.6, 14.98], [-11.47, 0.01, 16.64], [-11.47, -5.54, 16.64], [-9.55, -2.52, 16.64], [-11.47, -2.5, 16.64], [-9.55, -0.55, 16.64], [-9.55, -4.47, 16.64], [-11.47, 1.97, 16.64], [-14.33, 0.01, 18.29], [-12.42, 3.03, 18.29], [-6.69, -2.52, 18.29], [-8.6, -2.5, 18.29], [-6.69, -0.55, 18.29], [-12.42, -4.47, 18.29], [-10.51, -6.6, 18.29], [-11.48, 0.05, 19.88], [-11.45, -5.54, 19.92], [-9.6, -2.5, 19.88], [-11.48, -2.48, 19.94], [-9.59, -0.49, 19.94], [-9.58, -4.47, 19.94], [-11.47, 2.01, 19.99], [-14.18, 0.16, 21.56], [-8.56, -5.36, 21.66], [-6.7, -2.45, 21.47], [-8.58, -2.53, 21.42], [-6.74, -0.49, 21.35], [-12.54, -4.49, 21.44], [-10.46, -6.38, 21.78], [-11.03, 0.25, 22.74], [-11.58, -5.22, 23.23], [-9.51, -2.39, 23.06], [-11.26, -2.97, 23.03], [-9.39, -0.56, 23.2], [-8.7, -3.9, 23.72], [-11.45, 2.01, 23.14], [-12.91, -0.16, 41.38], [-1.96, 2.22, 41.31], [-15.1, -1.95, 41.13], [-3.92, 4.63, 41.07], [-15.12, -2.12, 38.33], [-12.78, 0.23, 38.2], [-13.02, -4.1, 38.21], [-1.84, 2.56, 38.05], [-13.05, -4.18, 35.29], [-15.02, -1.81, 35.13], [-1.88, 2.48, 35.13], [-13.16, -8.01, 34.97], [-1.93, 2.42, 32.25], [-12.98, -3.78, 32.09], [-12.74, 0.51, 32.09], [-14.94, -1.41, 31.93], [-12.75, 0.45, 29.2], [-1.92, 2.77, 28.9], [-14.97, -1.48, 29.01], [-3.76, 5.18, 28.84], [-15.1, -1.43, 26.25], [-13.39, -7.68, 25.85], [-3.85, 5.23, 25.83], [-2.37, 2.88, 25.18], [-8.61, -0.16, 41.38], [-11.04, -6.35, 41.31], [-10.8, -1.95, 41.13], [-13.0, -3.94, 41.07], [-10.82, -2.12, 38.33], [-8.48, 0.23, 38.2], [-8.72, -4.1, 38.21], [-10.92, -6.01, 38.05], [-8.75, -4.18, 35.29], [-10.72, -1.81, 35.13], [-10.96, -6.09, 35.13], [-12.68, 0.56, 34.97], [-11.01, -6.15, 32.25], [-8.68, -3.78, 32.09], [-8.44, 0.51, 32.09], [-10.64, -1.41, 31.93], [-8.45, 0.4, 29.21], [-10.96, -5.82, 28.95], [-10.66, -1.5, 28.97], [-12.9, -3.43, 28.8], [-10.55, -1.54, 26.12], [-12.91, 0.76, 25.28], [-12.84, -3.18, 25.81], [-11.04, -5.45, 25.64], [-4.31, -0.16, 41.38], [-10.56, 2.22, 41.31], [-6.5, -1.95, 41.13], [-8.7, -3.94, 41.07], [-6.52, -2.12, 38.33], [-4.18, 0.23, 38.2], [-8.24, 4.48, 38.21], [-10.44, 2.56, 38.05], [-8.27, 4.4, 35.29], [-6.42, -1.81, 35.13], [-10.48, 2.48, 35.13], [-8.38, 0.56, 34.97], [-10.53, 2.42, 32.25], [-8.2, 4.79, 32.09], [-4.14, 0.51, 32.09], [-6.34, -1.41, 31.93], [-4.18, 0.39, 29.22], [-10.4, 2.71, 28.99], [-6.38, -1.57, 29.02], [-8.6, -3.52, 28.89], [-6.38, -1.76, 26.22], [-8.2, 0.57, 25.47], [-8.5, -3.65, 25.95], [-10.09, 3.01, 25.78], [-3.84, 8.41, 41.38], [-6.26, 2.22, 41.31], [-6.02, 6.62, 41.13], [-8.22, 4.63, 41.07], [-6.04, 6.45, 38.33], [-13.26, -8.34, 38.2], [-3.95, 4.48, 38.21], [-6.14, 2.56, 38.05], [-3.97, 4.4, 35.29], [-5.94, 6.77, 35.13], [-6.18, 2.48, 35.13], [-4.08, 0.56, 34.97], [-6.23, 2.42, 32.25], [-3.9, 4.79, 32.09], [-13.21, -8.07, 32.09], [-5.87, 7.16, 31.93], [-13.29, -8.09, 29.2], [-6.08, 2.77, 29.04], [-5.88, 7.05, 29.02], [-8.07, 5.09, 28.94], [-5.98, 7.01, 26.17], [-4.29, 0.54, 25.92], [-7.95, 4.91, 26.05], [-5.82, 3.22, 26.03]], "relaxed_positions_A": [[-5.37, 0.28, 6.99], [-9.53, 3.44, 6.87], [-4.01, -2.56, 6.89], [-5.86, -2.84, 6.76], [-3.81, -0.74, 6.65], [-7.58, 4.18, 6.62], [-5.42, 2.14, 6.73], [-8.55, -0.01, 8.27], [-6.66, 3.05, 8.29], [-4.81, 6.09, 8.37], [-6.7, 6.1, 8.43], [-0.88, -0.51, 8.26], [-10.59, 4.14, 8.6], [-8.55, 2.0, 8.29], [-5.71, -0.02, 10.04], [-9.55, 2.96, 10.04], [-7.65, 6.05, 10.05], [-5.73, -2.4, 10.03], [-3.78, -0.5, 9.98], [-7.68, 4.1, 10.01], [-5.75, 1.94, 10.02], [-8.6, 0.01, 11.67], [-6.69, 3.03, 11.67], [-4.78, 6.06, 11.67], [-6.69, 6.07, 11.67], [-0.96, -0.55, 11.67], [-10.51, 4.11, 11.67], [-8.6, 1.97, 11.67], [-5.73, 0.01, 13.33], [-9.55, 3.03, 13.33], [-7.64, 6.06, 13.33], [-5.73, -2.5, 13.33], [-3.82, -0.55, 13.33], [-7.64, 4.11, 13.33], [-5.73, 1.97, 13.33], [-8.6, 0.01, 14.98], [-6.69, 3.03, 14.98], [-4.78, 6.06, 14.98], [-6.69, 6.07, 14.98], [-0.96, -0.55, 14.98], [-10.51, 4.11, 14.98], [-8.6, 1.97, 14.98], [-5.73, 0.01, 16.64], [-9.55, 3.03, 16.64], [-7.64, 6.06, 16.64], [-5.73, -2.5, 16.64], [-3.82, -0.55, 16.64], [-7.64, 4.11, 16.64], [-5.73, 1.97, 16.64], [-8.6, 0.01, 18.29], [-6.69, 3.03, 18.29], [-4.78, 6.06, 18.29], [-6.69, 6.07, 18.29], [-0.96, -0.55, 18.29], [-10.51, 4.11, 18.29], [-8.6, 1.97, 18.29], [-5.62, 0.09, 19.82], [-9.54, 3.03, 19.96], [-7.57, 6.03, 19.94], [-5.64, -2.51, 19.85], [-3.74, -0.54, 20.0], [-7.61, 4.07, 20.01], [-5.72, 2.03, 19.96], [-8.52, 0.14, 21.49], [-6.71, 3.07, 21.76], [-4.6, 5.98, 21.77], [-6.54, 6.02, 21.54], [-4.66, 7.96, 21.66], [-10.45, 4.17, 21.54], [-8.62, 2.09, 21.79], [-5.57, -0.17, 22.88], [-9.71, 3.28, 23.32], [-3.9, -2.41, 23.0], [-5.74, -2.22, 23.0], [-3.67, -0.59, 23.29], [-7.74, 4.36, 23.5], [-5.72, 1.71, 23.09], [-13.01, -8.29, 6.99], [-3.8, 3.44, 6.87], [-15.48, -2.56, 6.89], [-3.95, 5.73, 6.76], [-15.27, -0.74, 6.65], [-15.22, -4.39, 6.62], [-13.06, -6.43, 6.73], [-2.82, -0.01, 8.27], [-14.31, -5.52, 8.29], [-12.45, -2.49, 8.37], [-14.34, -2.48, 8.43], [-12.35, -0.51, 8.26], [-4.85, 4.14, 8.6], [-2.82, 2.0, 8.29], [-17.18, -0.02, 10.04], [-3.82, 2.96, 10.04], [-15.29, -2.52, 10.05], [-3.82, 6.18, 10.03], [-15.24, -0.5, 9.98], [-1.95, 4.1, 10.01], [-13.4, -6.63, 10.02], [-2.87, 0.01, 11.67], [-14.33, -5.54, 11.67], [-12.42, -2.52, 11.67], [-14.33, -2.5, 11.67], [-12.42, -0.55, 11.67], [-4.78, 4.11, 11.67], [-2.87, 1.97, 11.67], [-13.38, -8.57, 13.33], [-3.82, 3.03, 13.33], [-15.29, -2.52, 13.33], [-3.82, 6.07, 13.33], [-15.29, -0.55, 13.33], [-1.91, 4.11, 13.33], [-13.38, -6.6, 13.33], [-2.87, 0.01, 14.98], [-14.33, -5.54, 14.98], [-12.42, -2.52, 14.98], [-14.33, -2.5, 14.98], [-12.42, -0.55, 14.98], [-4.78, 4.11, 14.98], [-2.87, 1.97, 14.98], [-13.38, -8.57, 16.64], [-3.82, 3.03, 16.64], [-15.29, -2.52, 16.64], [-3.82, 6.07, 16.64], [-15.29, -0.55, 16.64], [-1.91, 4.11, 16.64], [-13.38, -6.6, 16.64], [-2.87, 0.01, 18.29], [-14.33, -5.54, 18.29], [-12.42, -2.52, 18.29], [-14.33, -2.5, 18.29], [-12.42, -0.55, 18.29], [-4.78, 4.11, 18.29], [-2.87, 1.97, 18.29], [-17.17, -0.04, 19.9], [-3.84, 3.05, 19.98], [-15.29, -2.52, 19.92], [-3.81, 6.05, 19.97], [-15.24, -0.47, 19.97], [-1.94, 4.06, 19.96], [-13.37, -6.66, 19.91], [-2.74, -0.01, 21.66], [-14.33, -5.64, 21.56], [-12.49, -2.6, 21.74], [-14.38, -2.46, 21.49], [-12.35, -0.61, 21.7], [-4.74, 4.04, 21.79], [-2.84, 1.98, 21.68], [-16.78, 0.25, 22.77], [-3.97, 2.78, 23.38], [-15.06, -2.18, 23.28], [-3.49, 5.89, 23.34], [-15.07, -0.32, 23.24], [-13.54, -3.03, 23.78], [-13.27, -6.52, 23.16], [-11.1, 0.28, 6.99], [-11.44, -5.14, 6.87], [-9.75, -2.56, 6.89], [-11.59, -2.84, 6.76], [-9.54, -0.74, 6.65], [-9.49, -4.39, 6.62], [-11.15, 2.14, 6.73], [-14.28, -0.01, 8.27], [-12.4, 3.05, 8.29], [-6.72, -2.49, 8.37], [-8.61, -2.48, 8.43], [-6.62, -0.51, 8.26], [-12.5, -4.44, 8.6], [-10.46, -6.57, 8.29], [-11.45, -0.02, 10.04], [-11.46, -5.61, 10.04], [-9.56, -2.52, 10.05], [-11.46, -2.4, 10.03], [-9.51, -0.5, 9.98], [-9.59, -4.48, 10.01], [-11.49, 1.94, 10.02], [-14.33, 0.01, 11.67], [-12.42, 3.03, 11.67], [-6.69, -2.52, 11.67], [-8.6, -2.5, 11.67], [-6.69, -0.55, 11.67], [-12.42, -4.47, 11.67], [-10.51, -6.6, 11.67], [-11.47, 0.01, 13.33], [-11.47, -5.54, 13.33], [-9.55, -2.52, 13.33], [-11.47, -2.5, 13.33], [-9.55, -0.55, 13.33], [-9.55, -4.47, 13.33], [-11.47, 1.97, 13.33], [-14.33, 0.01, 14.98], [-12.42, 3.03, 14.98], [-6.69, -2.52, 14.98], [-8.6, -2.5, 14.98], [-6.69, -0.55, 14.98], [-12.42, -4.47, 14.98], [-10.51, -6.6, 14.98], [-11.47, 0.01, 16.64], [-11.47, -5.54, 16.64], [-9.55, -2.52, 16.64], [-11.47, -2.5, 16.64], [-9.55, -0.55, 16.64], [-9.55, -4.47, 16.64], [-11.47, 1.97, 16.64], [-14.33, 0.01, 18.29], [-12.42, 3.03, 18.29], [-6.69, -2.52, 18.29], [-8.6, -2.5, 18.29], [-6.69, -0.55, 18.29], [-12.42, -4.47, 18.29], [-10.51, -6.6, 18.29], [-11.5, 0.02, 19.92], [-11.46, -5.54, 19.93], [-9.63, -2.5, 19.88], [-11.51, -2.47, 19.95], [-9.6, -0.48, 19.93], [-9.58, -4.47, 19.93], [-11.48, 2.0, 19.98], [-14.17, 0.16, 21.56], [-8.56, -5.36, 21.67], [-6.67, -2.46, 21.44], [-8.53, -2.53, 21.36], [-6.73, -0.49, 21.32], [-12.59, -4.5, 21.42], [-10.45, -6.39, 21.75], [-11.0, 0.21, 22.77], [-11.57, -5.23, 23.2], [-9.39, -2.42, 23.04], [-11.06, -3.09, 22.87], [-9.34, -0.58, 23.19], [-8.56, -3.92, 23.67], [-11.42, 1.98, 23.1], [-12.91, -0.3, 41.29], [-1.96, 2.09, 41.22], [-15.09, -2.09, 41.03], [-3.91, 4.5, 40.98], [-15.11, -2.26, 38.23], [-12.77, 0.1, 38.11], [-13.01, -4.23, 38.12], [-1.84, 2.43, 37.95], [-13.04, -4.31, 35.2], [-15.01, -1.94, 35.04], [-1.87, 2.34, 35.04], [-13.15, -8.15, 34.87], [-1.92, 2.29, 32.16], [-12.97, -3.92, 31.99], [-12.73, 0.37, 31.99], [-14.93, -1.55, 31.83], [-12.73, 0.35, 29.1], [-1.9, 2.7, 28.91], [-14.95, -1.55, 28.97], [-3.74, 5.11, 28.76], [-15.05, -1.51, 26.17], [-13.35, -7.69, 25.83], [-3.83, 5.24, 25.87], [-2.25, 3.01, 25.07], [-8.61, -0.3, 41.29], [-11.03, -6.49, 41.22], [-10.79, -2.09, 41.03], [-12.99, -4.08, 40.98], [-10.81, -2.26, 38.23], [-8.47, 0.1, 38.11], [-8.72, -4.23, 38.12], [-10.91, -6.15, 37.95], [-8.74, -4.31, 35.2], [-10.71, -1.94, 35.04], [-10.95, -6.23, 35.04], [-12.68, 0.43, 34.87], [-11.0, -6.29, 32.16], [-8.67, -3.92, 31.99], [-8.43, 0.37, 31.99], [-10.64, -1.55, 31.83], [-8.43, 0.3, 29.11], [-10.93, -5.89, 28.92], [-10.62, -1.57, 28.95], [-12.88, -3.5, 28.73], [-10.53, -1.59, 26.06], [-12.87, 0.74, 25.31], [-12.75, -3.21, 25.85], [-10.99, -5.44, 25.6], [-4.31, -0.3, 41.29], [-10.55, 2.09, 41.22], [-6.49, -2.09, 41.03], [-8.69, -4.08, 40.98], [-6.51, -2.26, 38.23], [-4.17, 0.1, 38.11], [-8.24, 4.34, 38.12], [-10.44, 2.43, 37.95], [-8.26, 4.26, 35.2], [-6.41, -1.94, 35.04], [-10.47, 2.34, 35.04], [-8.38, 0.43, 34.87], [-10.52, 2.29, 32.16], [-8.19, 4.66, 31.99], [-4.13, 0.37, 31.99], [-6.34, -1.55, 31.83], [-4.16, 0.3, 29.12], [-10.39, 2.63, 28.96], [-6.36, -1.64, 28.97], [-8.57, -3.59, 28.82], [-6.33, -1.79, 26.14], [-8.17, 0.56, 25.47], [-8.43, -3.66, 25.93], [-10.07, 2.99, 25.78], [-3.83, 8.28, 41.29], [-6.25, 2.09, 41.22], [-6.01, 6.48, 41.03], [-8.21, 4.5, 40.98], [-6.03, 6.32, 38.23], [-13.25, -8.48, 38.11], [-3.94, 4.34, 38.12], [-6.14, 2.43, 37.95], [-3.96, 4.26, 35.2], [-5.93, 6.63, 35.04], [-6.17, 2.34, 35.04], [-4.08, 0.43, 34.87], [-6.22, 2.29, 32.16], [-3.89, 4.66, 31.99], [-13.21, -8.2, 31.99], [-5.86, 7.03, 31.83], [-13.27, -8.19, 29.11], [-6.07, 2.67, 28.97], [-5.87, 6.99, 28.98], [-8.04, 5.01, 28.86], [-5.98, 6.96, 26.09], [-4.21, 0.53, 25.89], [-7.91, 4.87, 26.04], [-5.75, 3.18, 25.9]], "largest_force_eV_per_A": 0.063}, "notes_on_the_results": {"warnings": ["The joined cell has rearranged, moving an atom of O in InGaZnO₄ by 2.3 Å, and another search could end elsewhere."]}, "run_times": ["structure search with the learned potential PET-MAD and D3 (327 atoms): 1,402 s on 16 vCPUs (AMD EPYC).", "r²SCAN+rVV10 potentials and edges of a bulk crystal in our DFT code, 2 runs (4 to 7 atoms): 5 to 7 s each on 16 vCPUs (AMD EPYC).", "HSE06 band edges of a bulk crystal in our DFT code (7 atoms): 10 s on 16 vCPUs (AMD EPYC).", "HSE06 band edges of a bulk crystal in our DFT code (4 atoms): 12 s on 16 vCPUs (AMD EPYC).", "r²SCAN+rVV10 relaxation of a slab in our DFT code, 4 runs (96 to 327 atoms): 189 to 3,943 s each on 16 vCPUs (Intel Xeon).", "r²SCAN+rVV10 single point of a slab in our DFT code, 3 runs (96 to 327 atoms): 59 to 531 s each on 16 vCPUs (Intel Xeon)."]}